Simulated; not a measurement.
{"formula": "Sr2TiO(AsO4)2", "space_group": "Cc", "property": "elastic stiffness", "method": {"name": "r²SCAN, from the stresses under strains of about 1% with the atoms relaxed, at 0 K", "program": "dft", "known_error": "In our tests of r²SCAN on semiconductors and insulators without moments, the bulk modulus was typically 6% from the measured one (167 crystals), and the shear modulus 4%, mostly too high (57)."}, "notes": ["The constants are the independent ones, in Voigt's notation, with x along a and y in the plane of a and b.", "The first three moduli are a polycrystal's, as Hill's means of Reuss's and Voigt's bounds, and they give the sound speeds and the Debye temperature. The hydrostatic bulk modulus is a single crystal's, in the limit of zero pressure. The minimum conductivity is Cahill's estimate of what vibrations alone would carry in the same solid fully disordered, at high temperature, and isn't the crystal's.", "An elastically stable crystal can still have unstable vibrations.", "The remaining notes are on the crystal's structure and ground state.", "In a wide-gap oxide of Ti, V, Nb, Ta, Mo or W, the gap in r²SCAN is typically 0 to 15% below the measured edge of absorption, by our tests."], "structure": {"cell": {"a": 7.547, "b": 16.339, "c": 6.905, "beta": 120.26}, "sites": [["Sr", "4a", 0, 0.0478, 0], ["Sr", "4a", 0.0022, 0.3757, 0.5009], ["Ti", "4a", 0.2312, 0.2466, 0.232], ["As", "4a", 0.0016, 0.1611, 0.5021], ["As", "4a", 0.0012, 0.4241, 0.0013], ["O", "4a", 0.004, 0.211, 0.0076], ["O", "4a", 0.1171, 0.1016, 0.7302], ["O", "4a", 0.1387, 0.3621, 0.2304], ["O", "4a", 0.1701, 0.2253, 0.4808], ["O", "4a", 0.1723, 0.4813, 0.9796], ["O", "4a", 0.3305, 0.0198, 0.5262], ["O", "4a", 0.3347, 0.2732, 0.02], ["O", "4a", 0.3663, 0.1369, 0.2704], ["O", "4a", 0.3856, 0.3991, 0.7755]], "relaxed_in": "r²SCAN", "starting_structure": "a guess, made by putting other elements into another crystal's structure, and relaxing or resizing it with learned potentials"}, "values": {"bulk_modulus_GPa": 95.0, "shear_modulus_GPa": 47.4, "young_modulus_GPa": 122, "poisson_ratio": 0.29, "elastically_stable": true, "elastic_constants_GPa": {"C11": 187, "C12": 57.5, "C13": 72.1, "C22": 193, "C23": 60.3, "C33": 116, "C44": 51.8, "C55": 66.6, "C66": 31.7, "C15": -15.8, "C25": 4.2, "C35": 3.9, "C46": -2.3}, "density_g_per_cm3": 4.67, "hydrostatic_bulk_modulus_GPa": 92.7, "bulk_modulus_bounds_GPa": [92.7, 97.2], "shear_modulus_bounds_GPa": [44.4, 50.4], "universal_anisotropy_index": 0.72, "bulk_over_shear_modulus": 2.0, "young_moduli_along_x_y_z_GPa": [134, 158, 78.7], "linear_compressibilities_along_x_y_z_per_TPa": [2.28, 2.69, 5.81], "longitudinal_sound_speed_km_per_s": 5.82, "transverse_sound_speed_km_per_s": 3.19, "mean_sound_speed_km_per_s": 3.55, "debye_temperature_K": 448, "minimum_lattice_thermal_conductivity_W_per_m_K": 1.2}, "ground_state": {"method": "r²SCAN", "program": "dft", "energy_above_hull_meV_per_atom": 0, "magnetic_order": "none"}, "run_times": {"this_property": ["r²SCAN relaxation in a fixed cell for the elastic constants, 9 runs (28 atoms, 60 k-points): from 28 s (1 step) to 3.1 min (8 steps) on 16 vCPUs (Intel Xeon), summing to 15 min."]}}